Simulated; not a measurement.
{"property": "how strain changes a point defect's energies", "host": "polar orthorhombic HfO2", "formula": "HfO2", "defect": "N on a site of O", "symbol": "N_O", "method": "Plane-wave PAW DFT, in a supercell of 144 sites with one k-point away from Γ, Gaussian smearing of 0.01 eV and no symmetry, at 0 K and without vibrations, dispersion or spin–orbit coupling. Each charge starts from its own lowest site, structure and spin, which a search of many sites, rebonded shapes and random moves had found in r²SCAN and HSE06, without strain and with an older build. HSE06 relaxed the atoms to 0.005 eV/Å without strain, and to 0.01 at each strain of the series. DD-r²SCAN and r²SCAN each moved the atoms again, without strain. Each method has its own lattice and elastic constants, and its cutoff's middle is 510 eV in HSE06, 570 eV in DD-r²SCAN and 570 eV in r²SCAN. DD-r²SCAN is a dielectric-dependent global hybrid on r²SCAN, whose 21.2% of exact exchange is the inverse of r²SCAN's optical permittivity. Each relaxed cell was searched for lower electronic states, with an open shell's net spin held. A strained one starts from the unstrained structure and magnetic order, so another form may come lower under strain. Dipoles come from the stress less the perfect supercell's, averaged over the defect's own symmetry. Charged formation energies have Kumagai and Oba's correction, with r²SCAN's static permittivity and its slope in the strain. Their dipoles take the band edge's own slope, in place of the program's estimated offset.", "known_error": "Against measurements, and as a share of their mean size, HSE06 missed the volumes of 12 dopants in Si, Ge, GaAs and diamond by 20% on average, the pressure shifts of 16 levels in Si, Ge, GaAs and InP by 19%, and the traceless dipoles of 6 defects in Si and diamond by 26%, with every clear sign right. Most of those levels' shifts are largely the band's own. No other host was checked, and so no oxide or nitride.", "definitions": "Strain and stress are positive in tension. The conventional cell's a lies along x and its b in the plane of x and y, and tensors are listed as xx, yy, zz, yz, xz and xy. The elastic dipole is minus the formation energy's slope in the strain, with the atoms' chemical potentials fixed. The relaxation volume is that energy's slope in the pressure, where 1 Å³ is 6.24 meV/GPa. It's the crystal's change of volume at a fixed number of sites. An atom's listed neighbours are only its nearest, and may leave out bonds that are over about a tenth longer. A charged defect's values depend on where its electrons go, and have the Fermi level tied to the valence band's top unless they name the conduction band. Where a strain splits either edge, dipoles and slopes take its mean, while the series takes the highest valence state and the lowest conduction one. Under biaxial strain the crystal is a film on the named plane with a free face, and under uniaxial stress a bar along the named direction with free sides, both by linear elasticity. The values hold only for the printed form and its copies under the host's symmetry. Any form on an unlike site or along an unlike bond wasn't strained, though it can lie close in energy and have slopes of the other sign.", "notes": ["By the search it can also take the charge +2, +3, +5 and +7, at which it wasn't strained.", "All the methods share a supercell and k-point that needn't have the host's symmetry. Where an unpaired electron has nearly equal orbitals to choose from, that can pick one or turn the dipole."], "host_crystal": {"space_group": "Pca2_1", "a_b_c_Å": {"HSE06": [5.245, 5.034, 5.061], "DD-r²SCAN": [5.226, 5.017, 5.043], "r²SCAN": [5.246, 5.03, 5.059]}, "volume_per_atom_Å3": {"HSE06": 11.14, "DD-r²SCAN": 11.02, "r²SCAN": 11.12}, "bulk_modulus_GPa": {"HSE06": 222, "DD-r²SCAN": 235, "r²SCAN": 223}, "elastic_constants_in_HSE06_GPa": {"C11": 384, "C12": 146, "C13": 108, "C22": 425, "C23": 134, "C33": 416, "C44": 100, "C55": 93, "C66": 137}, "band_gap_eV": {"HSE06": 6.09, "DD-r²SCAN": 6.9, "r²SCAN": 4.94}, "gap_under_pressure_meV_per_GPa": {"HSE06": 8.8, "DD-r²SCAN": 11.3, "r²SCAN": 11.1}, "dipole_to_add_per_unit_charge_for_the_conduction_band_in_HSE06_eV": [-0.1, 2.9, 3.4, 0.0, 0.0, 0.0]}, "states": [{"charge": 1, "net_spin_μB": 0, "structure_in_HSE06": {"point_group_within_0.1_Å": "1", "in_words": "One N has 1 O at 1.51 Å and 3 Hf at 2.14 to 2.26 Å, and lies 0.38 Å from a site of O, which in the perfect crystal has 3 neighbours at a mean 2.10 Å. The host's other largest moves are O by 0.86 Å.", "nearest_atoms_Å": ["N 0.00 0.00 0.00", "O -1.46 0.37 -0.06", "Hf 1.20 1.58 0.81", "Hf -1.42 -1.41 0.91", "Hf 0.81 -1.17 -1.76"]}, "Bader_charges_and_volumes_in_HSE06": "N -1.03 e and 11.8 Å³; the perfect host's Hf +2.78 e and 9.7 Å³; the perfect host's O -1.39 e and 11.9 Å³", "elastic_dipole_eV": {"HSE06": [2.1, 8.5, 9.8, -0.9, -3.0, 0.8], "DD-r²SCAN": [1.7, 8.7, 10.1, -1.0, -3.1, 1.1], "r²SCAN": [1.8, 8.6, 9.8, -0.9, -3.1, 1.1]}, "relaxation_volume_Å3": {"HSE06": 4.7, "DD-r²SCAN": 4.6, "r²SCAN": 4.7}, "relaxation_volume_with_the_Fermi_level_at_the_conduction_band_Å3": {"HSE06": 6.2, "DD-r²SCAN": 6.4, "r²SCAN": 6.5}, "slopes_of_the_formation_energy": {"meV_per_%_of_biaxial_strain": {"(0 0 1)": {"HSE06": -49, "DD-r²SCAN": -44, "r²SCAN": -46}}, "meV_per_%_of_strain_under_uniaxial_stress": {"[1 0 0]": {"HSE06": 20, "DD-r²SCAN": 28, "r²SCAN": 25}}}}, {"charge": 0, "net_spin_μB": 1, "structure_in_HSE06": {"point_group_within_0.04_Å": "1", "in_words": "One N has 3 Hf at 2.10 to 2.18 Å, and lies on a site of O, which in the perfect crystal has 3 neighbours at a mean 2.10 Å. The largest moments, in μB, are 0.72 on N.", "nearest_atoms_Å": ["N 0.00 0.00 0.00", "Hf 0.91 1.74 0.74", "Hf -1.76 -1.05 0.73", "Hf 0.53 -1.02 -1.85"]}, "Bader_charges_and_volumes_in_HSE06": "N -1.30 e and 13.3 Å³", "elastic_dipole_eV": {"HSE06": [1.6, 2.7, 3.6, 0.8, -0.6, 2.2], "DD-r²SCAN": [1.9, 2.8, 3.7, 0.9, -0.6, 2.4], "r²SCAN": [1.5, 2.6, 3.5, 0.7, -0.5, 2.2]}, "relaxation_volume_Å3": {"HSE06": 1.9, "DD-r²SCAN": 1.9, "r²SCAN": 1.8}, "slopes_of_the_formation_energy": {"meV_per_%_of_biaxial_strain": {"(0 0 1)": {"HSE06": -23, "DD-r²SCAN": -25, "r²SCAN": -20}}, "meV_per_%_of_strain_under_uniaxial_stress": {"[1 0 0]": {"HSE06": -3, "DD-r²SCAN": -4, "r²SCAN": -1}}}}, {"charge": -1, "net_spin_μB": 0, "structure_in_HSE06": {"point_group_within_0.1_Å": "1", "in_words": "One N has 4 Hf at 2.08 to 2.16 Å, and lies on a site of O, which in the perfect crystal has 4 neighbours at a mean 2.18 Å.", "nearest_atoms_Å": ["N 0.00 0.00 0.00", "Hf -1.38 -0.95 -1.23", "Hf -1.04 1.33 1.25", "Hf 1.51 -0.94 1.23", "Hf 1.17 1.32 -1.24"]}, "Bader_charges_and_volumes_in_HSE06": "N -1.77 e and 12.6 Å³", "elastic_dipole_eV": {"HSE06": [1.0, 5.3, 5.2, 0.2, -0.2, 1.3], "DD-r²SCAN": [1.5, 5.8, 5.7, 0.2, -0.2, 1.3], "r²SCAN": [1.2, 5.3, 5.4, 0.2, -0.2, 1.3]}, "relaxation_volume_Å3": {"HSE06": 2.7, "DD-r²SCAN": 2.9, "r²SCAN": 2.8}, "relaxation_volume_with_the_Fermi_level_at_the_conduction_band_Å3": {"HSE06": 1.3, "DD-r²SCAN": 1.1, "r²SCAN": 1.0}, "slopes_of_the_formation_energy": {"meV_per_%_of_biaxial_strain": {"(0 0 1)": {"HSE06": -33, "DD-r²SCAN": -39, "r²SCAN": -33}}, "meV_per_%_of_strain_under_uniaxial_stress": {"[1 0 0]": {"HSE06": 15, "DD-r²SCAN": 13, "r²SCAN": 14}}}}], "levels": [{"transition": "(+1/0)", "above_the_valence_band_eV": {"HSE06": 1.81, "DD-r²SCAN": 1.92, "r²SCAN": 0.81}, "growth_of_its_distance_from_the_valence_band_meV_per_GPa": {"HSE06": -18, "DD-r²SCAN": -17, "r²SCAN": -18}, "growth_of_its_distance_from_the_conduction_band_meV_per_GPa": {"HSE06": 27, "DD-r²SCAN": 28, "r²SCAN": 29}}, {"transition": "(0/-1)", "notes": ["These charges' lowest forms are different centres, on unlike sites. So this level and its shifts hold only if the defect can move from one to the other."], "above_the_valence_band_eV": {"HSE06": 1.93, "DD-r²SCAN": 2.46, "r²SCAN": 1.22}, "growth_of_its_distance_from_the_valence_band_meV_per_GPa": {"HSE06": 5, "DD-r²SCAN": 6, "r²SCAN": 6}, "growth_of_its_distance_from_the_conduction_band_meV_per_GPa": {"HSE06": 4, "DD-r²SCAN": 5, "r²SCAN": 5}}], "agreement_of_the_methods": "Each of the defect's volumes and slopes has 3 methods. Of the 14 that aren't close to zero, they agree on every sign, and their range is a median 11% of the largest size. They agree on the order of the charges' volumes.", "series_in_HSE06": {"hydrostatic_pressure": {"volume_change_%": [-1.5, 0.0, 1.5], "pressure_GPa": [3.48, 0.0, -3.15], "band_gap_eV": [6.121, 6.085, 6.062], "charge_+1": {"change_in_formation_energy_meV": [96, 0, -100], "the_same_at_the_conduction_band_meV": [132, 0, -124], "mean_distance_from_N_to_its_1_nearest_O_Å": [1.513, 1.511, 1.51]}, "charge_0": {"change_in_formation_energy_meV": [40, 0, -38], "mean_distance_from_N_to_its_3_nearest_Hf_Å": [2.145, 2.153, 2.161]}, "charge_-1": {"change_in_formation_energy_meV": [60, 0, -51], "mean_distance_from_N_to_its_4_nearest_Hf_Å": [2.113, 2.123, 2.133]}, "(+1/0)_above_the_valence_band_eV": [1.752, 1.809, 1.872], "(0/-1)_between_different_centres_above_the_valence_band_eV": [1.953, 1.933, 1.919]}, "biaxial_strain_on_(0 0 1)": {"strain_%": [-2.0, -1.0, 0.0, 1.0, 2.0], "stress_GPa": [-10.51, -5.04, 0.0, 4.52, 8.34], "volume_change_per_unit_strain": 1.42, "band_gap_eV": [6.093, 6.098, 6.085, 6.081, 6.102], "rise_of_the_valence_top_beyond_its_mean_slope_meV": [17, -2, 0, -3, -18], "charge_+1": {"change_in_formation_energy_meV": [108, 46, 0, -52, -111], "the_same_at_the_conduction_band_meV": [115, 58, 0, -56, -95], "mean_distance_from_N_to_its_1_nearest_O_Å": [1.515, 1.513, 1.511, 1.509, 1.506]}, "charge_0": {"change_in_formation_energy_meV": [44, 22, 0, -22, -40], "mean_distance_from_N_to_its_3_nearest_Hf_Å": [2.136, 2.144, 2.153, 2.161, 2.168]}, "charge_-1": {"change_in_formation_energy_meV": [53, 36, 0, -30, -47], "mean_distance_from_N_to_its_4_nearest_Hf_Å": [2.104, 2.113, 2.123, 2.132, 2.142]}, "(+1/0)_above_the_valence_band_eV": [1.745, 1.785, 1.809, 1.839, 1.88], "(0/-1)_between_different_centres_above_the_valence_band_eV": [1.941, 1.946, 1.933, 1.925, 1.925]}, "uniaxial_stress_along_[1 0 0]": {"strain_%": [-1.0, 0.0, 1.0], "stress_GPa": [-3.36, 0.0, 3.11], "volume_change_per_unit_strain": 0.54, "band_gap_eV": [6.071, 6.085, 6.102], "charge_+1": {"change_in_formation_energy_meV": [-23, 0, 18], "the_same_at_the_conduction_band_meV": [-37, 0, 35], "mean_distance_from_N_to_its_1_nearest_O_Å": [1.513, 1.511, 1.51]}, "charge_0": {"change_in_formation_energy_meV": [2, 0, -2], "mean_distance_from_N_to_its_3_nearest_Hf_Å": [2.15, 2.153, 2.155]}, "charge_-1": {"change_in_formation_energy_meV": [-14, 0, 16], "mean_distance_from_N_to_its_4_nearest_Hf_Å": [2.118, 2.123, 2.127]}, "(+1/0)_above_the_valence_band_eV": [1.833, 1.809, 1.788], "(0/-1)_between_different_centres_above_the_valence_band_eV": [1.917, 1.933, 1.951]}}, "run_times": ["HSE06 relaxation and search for lower states of the perfect supercell, in the DFT code (144 atoms): 43 s on one H200.", "HSE06 relaxation and search for lower states, in the DFT code, 3 runs (144 atoms): 44 to 48 s each on one H200.", "HSE06 relaxations and searches for lower states under strain of the perfect supercell, in the DFT code, 3 runs (144 atoms): 71 to 142 s each on one H200.", "HSE06 relaxations and searches for lower states under strain, in the DFT code, 3 runs (144 atoms): 265 to 320 s each on one H200.", "DD-r²SCAN relaxation and search for lower states of the perfect supercell, in the DFT code (144 atoms): 57 s on one H100.", "DD-r²SCAN relaxation and search for lower states, in the DFT code, 3 runs (144 atoms): 61 to 65 s each on one H200.", "r²SCAN relaxation and search for lower states of the perfect supercell, in the DFT code (144 atoms): 171 s on 16 vCPUs (AMD EPYC).", "r²SCAN relaxation and search for lower states, in the DFT code, 3 runs (144 atoms): 156 to 199 s each on 16 vCPUs (AMD EPYC, Intel Xeon)."]}